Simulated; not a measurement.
{"formula": "Ca(NH3)2Cl2", "space_group": "Imma", "property": "Bader charges", "method": {"name": "r²SCAN+rVV10, with Bader's analysis of the density", "program": "our DFT code", "known_error": "In our tests on over 100 crystals, our DFT code's and VASP's mean charges of an element differed by 0.01 e in the median, and by about 0.3 e at most, in perchlorates, where our DFT code's match a calculation with all the electrons."}, "notes": ["A Bader charge is not an oxidation state: in a salt it's usually smaller, and in an alloy it also counts how the atoms share the space.", "Our own script averages the atoms' charges, and gives any maximum of the density on a bond between two like atoms of a non-metal or metalloid to those atoms.", "The remaining notes are on the crystal's structure and ground state.", "The gap in r²SCAN+rVV10 is typically 20 to 30% too narrow, by our tests."], "structure": {"cell": {"a": 7.99, "b": 8.587, "c": 8.306}, "sites": [["Ca", "4e", 0, 0.25, 0.2411], ["N", "8h", 0, 0.0371, 0.7674], ["H", "8h", 0, 0.0889, 0.6572], ["H", "16j", 0.101, 0.0817, 0.8266], ["Cl", "8i", 0.24, 0.25, 0.4747]], "relaxed_in": "r²SCAN+rVV10", "starting_structure": "a guess, made by putting other elements into another crystal's structure, and relaxing or resizing it with learned potentials"}, "values": {"mean_charges_e": {"Ca": 1.6, "N": -1.21, "H": 0.41, "Cl": -0.81}, "mean_basin_volumes_Å3": {"Ca": 12.9, "N": 18.4, "H": 4.0, "Cl": 34.4}}, "ground_state": {"method": "r²SCAN+rVV10", "program": "our DFT code", "energy_above_hull_meV_per_atom": 0, "magnetic_order": "none"}, "run_times": {"this_property": ["Our DFT code, r²SCAN+rVV10 single point with Bader charges (22 atoms, 192 k-points): 10 s on 16 vCPUs (AMD EPYC)."]}}